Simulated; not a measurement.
{"series": "Adsorption of water and the alcohols, ROH, on chlorinated monoclinic HfO₂(-111), with 2.3 terminal Cl and 6.9 bridging Cl per nm²", "what_changes": "the group R", "about": "These values are gathered from the members' own records, and the series may have further members that aren't given here. A pair of members is compared in the methods that have both. The methods disagree on it if two put it in opposite orders, each by more than any stated margin, and it's otherwise too close to tell if one is within that margin. Signs are counted likewise. A percentage is null where the mean size is within the margin. Agreement between methods doesn't show that they're right.", "quantities": [{"quantity": "adsorption energy, in eV", "methods_and_checks": ["Plane-wave PAW DFT, with one adsorbate in a periodic slab's cell. A learned potential proposed the poses, r²SCAN+rVV10 relaxed the best, and the other functionals took its lowest structure, which they relaxed again on metals and left as it was elsewhere, so another form may be lower in them. Each value is for the lowest structure found in which the adsorbate stays whole, counted from the clean slab and the free adsorbate, and is negative for binding. A member that reacted in every start, or in effect in its lowest structure, is missing. Reactions weren't searched for and no barrier was calculated, so a member with no remark on a lower product may be only metastable too. Members can also differ in their cell, as each one's coverage shows, and unlike surfaces in their slab's thickness and in how fully they're ended."], "members": [{"member": "H2O", "note": "0.8 per nm²; O bonded to the surface's Hf at 2.54 Å, hydrogen-bonded; its class is unchecked against measurements", "r²SCAN+rVV10": -0.39, "rev-vdW-DF2": -0.3, "RPBE-D3": -0.15, "HSE06-D3": -0.33, "ωB97M-V": -0.38}, {"member": "MeOH", "note": "0.8 per nm²; O bonded to the surface's Hf at 2.46 Å, hydrogen-bonded; its class is unchecked against measurements", "r²SCAN+rVV10": -0.53, "rev-vdW-DF2": -0.44, "RPBE-D3": -0.27, "HSE06-D3": -0.49, "ωB97M-V": -0.56}, {"member": "EtOH", "note": "0.8 per nm²; O bonded to the surface's Hf at 2.41 Å, hydrogen-bonded; its class is unchecked against measurements", "r²SCAN+rVV10": -0.61, "rev-vdW-DF2": -0.51, "RPBE-D3": -0.35, "HSE06-D3": -0.58, "ωB97M-V": -0.64}, {"member": "iPrOH", "note": "0.8 per nm²; O bonded to the surface's Hf at 2.41 Å, hydrogen-bonded; its class is unchecked against measurements", "r²SCAN+rVV10": -0.63, "rev-vdW-DF2": -0.53, "RPBE-D3": -0.38, "HSE06-D3": -0.63, "ωB97M-V": -0.69}], "agreement": {"margin": 0.05, "all methods": {"on_each_member's_sign": {"agree": 4, "disagree": 0}, "on_each_pair's_order": {"agree": 5, "disagree": 0, "too_close_to_tell": 1}}, "rev-vdW-DF2 against r²SCAN+rVV10": {"on_each_member's_sign": {"agree": 4, "disagree": 0}, "on_each_pair's_order": {"agree": 5, "disagree": 0, "too_close_to_tell": 1}, "mean_difference": 0.095, "mean_absolute_difference_as_percent_of_the_mean_size": 17.6, "mean_absolute_difference_in_changes_between_members_as_percent_of_their_mean_size": 5.0}, "RPBE-D3 against r²SCAN+rVV10": {"on_each_member's_sign": {"agree": 4, "disagree": 0}, "on_each_pair's_order": {"agree": 5, "disagree": 0, "too_close_to_tell": 1}, "mean_difference": 0.253, "mean_absolute_difference_as_percent_of_the_mean_size": 46.8, "mean_absolute_difference_in_changes_between_members_as_percent_of_their_mean_size": 8.7}, "HSE06-D3 against r²SCAN+rVV10": {"on_each_member's_sign": {"agree": 4, "disagree": 0}, "on_each_pair's_order": {"agree": 5, "disagree": 0, "too_close_to_tell": 1}, "mean_difference": 0.0325, "mean_absolute_difference_as_percent_of_the_mean_size": 6.0, "mean_absolute_difference_in_changes_between_members_as_percent_of_their_mean_size": 23.8}, "ωB97M-V against r²SCAN+rVV10": {"on_each_member's_sign": {"agree": 4, "disagree": 0}, "on_each_pair's_order": {"agree": 5, "disagree": 0, "too_close_to_tell": 1}, "mean_difference": -0.0275, "mean_absolute_difference_as_percent_of_the_mean_size": 6.0, "mean_absolute_difference_in_changes_between_members_as_percent_of_their_mean_size": 26.2}}}]}